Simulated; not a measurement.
{"formula": "Ca3Si9B36C", "space_group": "R3m", "property": "orbital make-up of the electronic states", "method": {"name": "r²SCAN, with Löwdin's projections of the states", "program": "our DFT code", "known_error": "In our tests on 61 crystals, our DFT code and VASP agreed within 0.05 eV on a centre and 1 point on a share nine times in ten, but another choice of orbitals often changes a share by 10 to 60% of itself, and typically moves a centre by 0.1 eV, or by 0.3 for an early metal's d and 0.7 for a metal's p."}, "notes": ["Our DFT code projects the states on free atoms' orbitals, made orthogonal by Löwdin's method, and our own script averages over energy, so counts and shares are approximate.", "A shell's centre is the mean energy of the middle 80% of its filled states, over all its element's atoms, and its marks are the means around their 10% and 90% points. Its count includes its share of the bonds, so a formally empty shell has one too.", "Energies are from the valence-band top, and states are counted down to −17 eV. A shell may have gaps between its marks, so its centre is a mean and needn't be a level. Weight in a distant band can pull a mark far out, and the centre too.", "The shares of the highest filled and the lowest empty state are means over any states that are degenerate with them. Those within 0.3 eV can differ, since a flatter band nearby can outweigh that state.", "The rest of the states lies in shells that aren't named, such as most elements' outer s, or in no orbital, as between the atoms. Most metals' empty p shells aren't projected on, so their neighbours' counts and shares take in part of that weight.", "The empty d shell of Ca is projected on for the shares, and not for the counts.", "The d shell of Ca is wide enough to take in part of the neighbours' states, so its weight in the filled states can be too high.", "The remaining notes are on the crystal's structure and ground state.", "The gap in r²SCAN is typically 20 to 30% too narrow, by our tests."], "values": {"filled_shells": {"Si 3p": {"electrons_per_atom": 2.7, "centre_eV": -3.01, "lower_mark_eV": -7.8, "upper_mark_eV": -0.7}, "B 2p": {"electrons_per_atom": 2.4, "centre_eV": null, "lower_mark_eV": null, "upper_mark_eV": -1.3}, "C 2p": {"electrons_per_atom": 3.5, "centre_eV": -3.45, "lower_mark_eV": -7.7, "upper_mark_eV": -0.9}}, "shares_within_0.3_eV_of_the_valence_band_top_percent": {"B 2p": 55, "Si 3p": 28, "C 2p": 7, "Ca 3d": 1, "the rest": 9}, "shares_within_0.3_eV_of_the_conduction_band_bottom_percent": {"B 2p": 49, "Ca 3d": 25, "Si 3p": 10, "C 2p": 1, "the rest": 15}, "shares_of_the_highest_filled_state_percent": {"B 2p": 58, "Si 3p": 27, "C 2p": 8, "the rest": 7}, "shares_of_the_lowest_empty_state_percent": {"B 2p": 50, "Ca 3d": 27, "Si 3p": 8, "C 2p": 2, "the rest": 13}}, "structure": {"cell": {"a": 10.146, "c": 16.558}, "sites": [["Ca", "9b", 0.1661, 0.8339, 0], ["Si", "3a", 0, 0, 0.0945], ["Si", "3a", 0, 0, 0.2364], ["Si", "3a", 0, 0, 0.7116], ["Si", "9b", 0.1325, 0.8675, 0.2728], ["Si", "9b", 0.1999, 0.8001, 0.7288], ["B", "9b", 0.0858, 0.9142, 0.5632], ["B", "9b", 0.1432, 0.8568, 0.3982], ["B", "9b", 0.1855, 0.8145, 0.6034], ["B", "9b", 0.2366, 0.7634, 0.4367], ["B", "18c", 0.0007, 0.1783, 0.8642], ["B", "18c", 0.0069, 0.2952, 0.5518], ["B", "18c", 0.0393, 0.3631, 0.4505], ["B", "18c", 0.1603, 0.4908, 0.1356], ["C", "3a", 0, 0, 0.6006]], "relaxed_in": "r²SCAN", "starting_structure": "a guess, made by putting other elements into another crystal's structure, and relaxing or resizing it with learned potentials"}, "ground_state": {"method": "r²SCAN", "program": "our DFT code", "energy_above_hull_meV_per_atom": 0, "magnetic_order": "none"}, "notes_on_the_results": {"notes": ["Part of B 2p lies far down, among the s bands, which pull its lower mark down to −11.1 eV, and can pull its centre too, which comes out at −4.88 eV, so neither is given as a value."]}, "run_times": {"this_property": ["Our DFT code, r²SCAN single point with density of states, 2 runs (49 atoms, 4×4×4 k-mesh, 7×7×7 k-mesh for the density of states): 78 s each on 16 vCPUs (AMD EPYC).", "Of these, the runs added for the analysis of the shells (methods run: r²SCAN) used 21 vCPU-minutes.", "Of these, the runs added for the analysis of the band edges (methods run: r²SCAN) used 21 vCPU-minutes.", "A calculation may also rest on runs that weren't added for it."]}}